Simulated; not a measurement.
{"formula": "Ba3YIrO6", "space_group": "R-3c", "property": "phonon spectrum", "method": {"name": "harmonic phonons by finite displacements in r²SCAN", "program": "The DFT code for the forces and phonopy 4.13 for the interpolation, with our own scripts for the force constants and sums", "known_error": "In our tests of r²SCAN on insulators without moments, the highest optical frequency at Γ, without any longitudinal shift, was typically 1.3% from the measured one (91 crystals) and the entropy at 298 K 1.2% (62), with nine in ten within about 6 and 4%, but one soft polar mode was 30% too low."}, "notes": ["The force constants are from frozen waves at 4 distinct wavevectors, on a superlattice that is at least 14 Å across.", "The LO–TO splitting is from Born charges and ε∞ found by perturbation theory with r²SCAN.", "The optical frequencies at Γ are without the shift of the longitudinal modes.", "The sums over the modes are given whether or not the crystal survives to each temperature, and leave out anharmonicity and thermal expansion.", "An instability between the calculated wavevectors could be missed, as could a weak one to a uniform strain.", "The Debye temperature is that of a Debye spectrum with the same mean frequency, and can lie far from the usual one, which rests on the sound waves.", "The dispersion's lines are in the reciprocal axes of the conventional cell, and run from Γ up to the wave that doubles the primitive cell. A point with * is interpolated, which is least sure for the lowest branches, and can make a real mode imaginary. At ζ = 0 the longitudinal modes have their shift for that direction.", "Wavevectors q are in the reciprocal axes of the conventional cell.", "The values leave out spin–orbit coupling.", "The remaining notes are on the crystal's structure and ground state.", "In our tests on compounds of Rh, Ir, Pd, Pt or Au with oxygen or a halogen, the gap in r²SCAN was typically 30 to 50% narrower than HSE06's, which may itself be too wide.", "With spin–orbit coupling a gap in r²SCAN is usually too narrow, so it needn't be nearer the real one than the gap without."], "structure": {"cell": {"a": 10.286, "c": 11.64}, "sites": [["Ba", "18e", 0.3675, 0, 0.25], ["Y", "6a", 0, 0, 0.25], ["Ir", "6b", 0, 0, 0], ["O", "36f", 0.0184, 0.1684, 0.3857]], "relaxed_in": "r²SCAN", "starting_structure": "a guess, made by putting other elements into another crystal's structure, and relaxing or resizing it with learned potentials"}, "values": {"has_imaginary_modes": false, "highest_frequency_cm-1": 563, "optical_frequencies_at_gamma_cm-1": [84, 84, 87, 88, 92, 94, 94, 103, 105, 105, 110, 110, 115, 125, 125, 129, 129, 133, 136, 136, 169, 178, 178, 191, 191, 195, 204, 208, 223, 249, 249, 252, 271, 296, 296, 298, 298, 333, 333, 354, 354, 364, 364, 365, 365, 381, 384, 390, 390, 437, 452, 455, 455, 460, 486, 486, 500, 500, 509, 518, 518, 529, 552], "highest_longitudinal_frequency_at_gamma_cm-1": 563, "frequencies_at_zone_boundary_cm-1": {"q = (1/2, 0, 1/2)": [57, 57, 64, 64, 89, 89, 92, 92, 102, 102, 103, 103, 106, 106, 110, 110, 123, 123, 126, 126, 142, 142, 146, 146, 179, 179, 182, 182, 194, 194, 231, 231, 257, 257, 265, 265, 278, 278, 318, 318, 331, 331, 358, 358, 361, 361, 370, 370, 380, 380, 400, 400, 452, 452, 464, 464, 478, 478, 490, 490, 510, 510, 536, 536, 548, 548], "q = (0, 1/2, 1)": [67, 74, 77, 79, 81, 82, 83, 89, 92, 98, 98, 104, 105, 113, 114, 123, 123, 126, 128, 129, 131, 144, 146, 167, 172, 178, 181, 188, 191, 196, 204, 226, 228, 254, 265, 275, 277, 292, 306, 322, 330, 337, 342, 357, 358, 365, 366, 381, 382, 382, 391, 417, 449, 452, 460, 465, 478, 487, 493, 496, 503, 523, 523, 532, 544, 557], "q = (0, 0, 3/2)": [85, 85, 85, 85, 85, 85, 97, 97, 97, 97, 104, 104, 104, 104, 111, 111, 126, 126, 126, 126, 129, 129, 146, 146, 178, 178, 179, 179, 179, 179, 228, 228, 252, 252, 252, 252, 278, 278, 330, 330, 330, 330, 357, 357, 357, 357, 376, 376, 376, 376, 386, 386, 465, 465, 480, 480, 480, 480, 489, 489, 523, 523, 523, 523, 546, 546]}, "dispersion_cm-1": {"(ζ, 0, 0)": {"ζ = 0": [0, 0, 0, 84, 84, 87, 89, 92, 94, 94, 103, 105, 105, 110, 110, 115, 125, 129, 129, 133, 134, 136, 169, 175, 178, 178, 191, 193, 195, 204, 208, 223, 249, 249, 252, 271, 296, 298, 298, 301, 333, 347, 354, 354, 364, 364, 365, 365, 381, 384, 390, 393, 437, 452, 455, 461, 468, 486, 500, 500, 509, 518, 518, 529, 552, 563], "ζ = 3/4*": [65, 70, 73, 73, 83, 87, 90, 91, 95, 96, 103, 107, 108, 114, 116, 116, 117, 123, 127, 128, 131, 138, 158, 171, 172, 174, 178, 187, 190, 194, 203, 225, 232, 243, 268, 273, 283, 293, 303, 321, 334, 339, 351, 355, 361, 363, 366, 372, 382, 385, 392, 411, 452, 454, 462, 466, 485, 491, 493, 494, 502, 512, 526, 532, 544, 556], "ζ = 3/2": [67, 74, 77, 79, 81, 82, 83, 89, 92, 98, 98, 104, 105, 113, 114, 123, 123, 126, 128, 129, 131, 144, 146, 167, 172, 178, 181, 188, 191, 196, 204, 226, 228, 254, 265, 275, 277, 292, 306, 322, 330, 337, 342, 357, 358, 365, 366, 381, 382, 382, 391, 417, 449, 452, 460, 465, 478, 487, 493, 496, 503, 523, 523, 532, 544, 557]}, "(ζ, ζ, 0)": {"ζ = 0": [0, 0, 0, 84, 84, 87, 89, 92, 94, 94, 103, 105, 105, 110, 110, 115, 125, 129, 129, 133, 134, 136, 169, 175, 178, 178, 191, 193, 195, 204, 208, 223, 249, 249, 252, 271, 296, 298, 298, 301, 333, 347, 354, 354, 364, 364, 365, 365, 381, 384, 390, 393, 437, 452, 455, 461, 468, 486, 500, 500, 509, 518, 518, 529, 552, 563], "ζ = 1/3*": [49, 56, 80, 81, 83, 87, 88, 95, 95, 95, 100, 102, 106, 107, 114, 114, 119, 124, 126, 128, 138, 142, 162, 170, 171, 177, 186, 189, 192, 196, 204, 224, 234, 253, 266, 266, 278, 300, 303, 325, 327, 336, 345, 357, 360, 364, 366, 374, 383, 383, 390, 409, 448, 455, 462, 465, 476, 486, 493, 494, 500, 522, 522, 531, 550, 557], "ζ = 1/2": [67, 74, 77, 79, 81, 82, 83, 89, 92, 98, 98, 104, 105, 113, 114, 123, 123, 126, 128, 129, 131, 144, 146, 167, 172, 178, 181, 188, 191, 196, 204, 226, 228, 254, 265, 275, 277, 292, 306, 322, 330, 337, 342, 357, 358, 365, 366, 381, 382, 382, 391, 417, 449, 452, 460, 465, 478, 487, 493, 496, 503, 523, 523, 532, 544, 557]}, "(0, 0, ζ)": {"ζ = 0": [0, 0, 0, 84, 84, 88, 89, 92, 94, 94, 105, 105, 110, 110, 113, 115, 125, 125, 129, 129, 133, 136, 136, 169, 178, 178, 191, 191, 195, 204, 208, 249, 249, 251, 253, 271, 296, 296, 298, 298, 333, 333, 354, 354, 364, 364, 365, 365, 381, 390, 390, 434, 452, 455, 455, 461, 486, 486, 500, 500, 509, 518, 518, 529, 538, 552], "ζ = 3/4*": [53, 53, 80, 82, 82, 89, 89, 90, 94, 94, 100, 103, 111, 112, 114, 114, 123, 123, 132, 132, 134, 134, 153, 155, 173, 173, 180, 187, 187, 191, 219, 231, 243, 243, 262, 280, 288, 288, 309, 309, 337, 337, 354, 354, 367, 367, 369, 369, 383, 383, 389, 419, 449, 457, 457, 470, 479, 482, 482, 506, 506, 515, 531, 531, 539, 552], "ζ = 3/2": [85, 85, 85, 85, 85, 85, 97, 97, 97, 97, 104, 104, 104, 104, 111, 111, 126, 126, 126, 126, 129, 129, 146, 146, 178, 178, 179, 179, 179, 179, 228, 228, 252, 252, 252, 252, 278, 278, 330, 330, 330, 330, 357, 357, 357, 357, 376, 376, 376, 376, 386, 386, 465, 465, 480, 480, 480, 480, 489, 489, 523, 523, 523, 523, 546, 546]}}, "density_of_states": {"bin_width_cm-1": 40, "percent_of_modes": [0, 5, 20, 11, 10, 4, 7, 4, 8, 10, 1, 8, 7, 6, 0]}, "mean_frequency_cm-1": 268, "mean_frequency_by_element_cm-1": {"Ba": 110, "Y": 207, "Ir": 172, "O": 373}, "debye_temperature_of_the_mean_frequency_K": 514, "widest_gap_cm-1": 0, "zero_point_energy_meV_per_atom": 49.8, "vibrational_free_energy_meV_per_atom": {"50 K": 49, "100 K": 47, "200 K": 34, "298 K": 11, "600 K": -96, "1000 K": -296}, "vibrational_entropy_J_per_K_mol_atoms": {"50 K": 2.3, "100 K": 7.7, "200 K": 17.8, "298 K": 25.6, "600 K": 41.5, "1000 K": 53.9}, "isochoric_heat_capacity_J_per_K_mol_atoms": {"50 K": 5.0, "100 K": 10.9, "200 K": 18.0, "298 K": 21.1, "600 K": 23.9, "1000 K": 24.5}, "isochoric_specific_heat_at_298_K_J_per_g_K": 0.295, "mean_on_site_force_constant_N_per_m": {"Ba": 109, "Y": 271, "Ir": 480, "O": 144}, "rms_displacement_along_one_axis_at_298_K_Å": {"Ba": 0.079, "Y": 0.065, "Ir": 0.059, "O": 0.085}, "rms_displacement_along_one_axis_at_0_K_Å": {"Ba": 0.035, "Y": 0.034, "Ir": 0.027, "O": 0.058}, "rms_displacement_by_axis_at_298_K_Å": {"Ba": {"c": 0.08, "perpendicular to c": 0.078}, "Y": {"c": 0.063, "perpendicular to c": 0.067}, "Ir": {"c": 0.055, "perpendicular to c": 0.061}, "O": {"c": 0.079, "perpendicular to c": 0.088}}}, "ground_state": {"method": "r²SCAN", "program": "dft", "energy_above_hull_meV_per_atom": 0, "magnetic_order": "none"}, "notes_on_the_results": {"notes": ["The zone's boundary is listed only where a wave doubles the cell. The softest mode there has 58% of its kinetic energy on Ba, 21% on Ir, 11% on O and 10% on Y, and moves the atoms mostly perpendicular to c. Ba moves furthest.", "The spectrum has no gap wider than 6 cm⁻¹."]}, "run_times": {"this_property": ["r²SCAN single point (22 atoms, 128 k-points): 20 s on 4 vCPUs (AMD EPYC).", "r²SCAN single point, 56 runs: from 20 s (22 atoms, 128 k-points) to 75 s (44 atoms, 64 k-points) on 16 vCPUs, summing to 44 min.", "r²SCAN DFPT permittivity and Born charges with their ground state (22 atoms, 54 k-points, further k-points of its own for the field's response): 21 s on 16 vCPUs (AMD EPYC).", "phonopy, phonon spectrum and thermal properties from given force constants (22 atoms): 3 s on 4 vCPUs (AMD EPYC).", "phonopy, phonon density of states from given force constants (22 atoms): 2 s on 4 vCPUs (AMD EPYC).", "phonopy, phonon dispersion from given force constants (22 atoms): 1 s on 4 vCPUs (AMD EPYC).", "Together these used 12 vCPU-hours."]}}